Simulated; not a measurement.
{"reaction": "RuOF4 + HBr → RuOBrF3 + HF", "what": "Protolysis in the gas: the Br of HBr takes the place of F on Ru, and that leaves with its H.", "about": "One reaction of two uncharged molecules in the gas. The first is a precursor for atomic layer or chemical vapour deposition, a fragment of one or the product of its earlier exchanges, and the other a co-reactant, etchant, by-product or radical that it may meet. Such reactions run where doses overlap, and are only analogues of those on a surface. The reaction was listed by rule, so the same pair may react faster in another way, and its molecules may never have been made. Each is taken as a monomer, though some, such as BH3 and many of Al's, dimerise. Formulas show which atoms are joined, and no multiple bonds.", "method": {"program": "PySCF 2.15.1, in Gaussian basis sets with density fitting. Elements beyond Kr have scalar-relativistic core potentials, and lighter ones no relativity.", "search": "The learned potential OrbMol-v2 searched each molecule's shapes, conformers and spins. It sought the path from random guesses with the bonds half made, and by drawing the free molecules together, and followed each saddle down on both sides. Isomers of one complex are taken to interconvert freely.", "structures": "The lowest few forms of each molecule and the lowest path's saddles were relaxed in ωB97X-D3(BJ), in def2-TZVP with def2-SVP on C and H. So were that path's intermediates, and the reactants' complex and the deepest one where the potential binds them by over 34 kJ/mol, in one whole spin. That functional also gave the harmonic vibrations (by finite differences), the dipoles, the Mayer bond orders and the Hirshfeld charges, whose free atoms are spherical, spin-restricted Hartree–Fock ones.", "energies": "Single points on those structures in def2-TZVPD, with no counterpoise correction. ωB97M-V is the main method, and each molecule has the spin that is lowest in it. Open shells are unrestricted, and so is a singlet saddle, pair's complex or molecule with a partly filled d shell, where ωB97X-D3(BJ) finds that lower. Those states were tested for stability only in that functional, from which the others start. The d⁰ molecules of Cr, Ru and Os were tested too, unless a doubt says otherwise, but are taken as open shells only where all four functionals prefer that by 8 kJ/mol or more, since exact exchange favours it. Other singlet molecules are restricted and untested. r²SCAN has no exact exchange, and usually puts barriers too low. Spin–orbit coupling is left out, but for the levels of free O, OH and halogen atoms, which are from separate first-order PBE0 runs in our DFT code.", "CCSD(T)": "On restricted Hartree–Fock orbitals with a frozen core, in def2-TZVPP, plus MP2's change on going to def2-QZVPP. It isn't extrapolated to a complete basis. Transition metals' outer s and p shells, and the d shells of Ga to Br and In to I, are correlated in these valence bases with no counterpoise correction, which overbinds their saddles and complexes (by up to 26 kJ/mol, or 39%, in a few tests in MP2).", "thermal_terms": "Ideal gases at 1 bar, of rigid rotors with unscaled harmonic vibrations, each in one conformer. The entropy of modes under about 100 cm⁻¹ is damped by Grimme's formula. All the methods share these terms.", "rates": "Transition-state theory from the free reactants over each saddle, with Eckart's tunnelling. That is in series with their meeting, as hard spheres 5 Å across, and with the products' parting, by detailed balance with such a meeting (or for a single product, with its falling apart at kT/h). They're forward rates, in the limit of high pressure, with any complex in a steady state. An error of 10 kJ/mol changes one eightfold at 300 °C. The shared entropies' error can be tenfold too, and isn't in the spread."}, "known_errors": ["Against measurements on small molecules, ωB97M-V missed three of our five marks. Its reaction enthalpies are off by 7 kJ/mol on average (8%) in 27 cases with no transition metal, which passed, and by 20 (24%) in 14 with one, which missed. Its 16 rates of abstraction are off threefold on average, which passed. Its 12 other rates are off twentyfold, and their changes between like cases by 106%, which missed. The worst are its only two of transition metals: Ti(NMe2)4 with NH3 is ten million times too slow, for no known reason, and Fe(CO)4 with H2, which changes spin, 20,000 times too fast. Its 20 activation energies are off by 7 kJ/mol (42%), which missed. In that order CCSD(T), which lacks that Ti case, is off by 6%, 16%, elevenfold, eightfold and 21%. Four more cases have no calculated rate. Nearly all the rates are of silanes and germanes, and none is of Mo, W, Ru, Rh or Ir, nor of an exchange between centres, a silylation, an addition to an oxo or a transfer of O.", "In 47 random cases with a rate, most of them small, a separate search from other random starts gave one over ten times higher in 1 (2%), by 300,000 times, and over ten times lower in 2.", "DFT refines only the potential's lowest saddle for a stage, unless that fails. "], "molecules": {"RuOF4": {"spin": "singlet", "other_spins_over_it_kJ_mol": {"triplet": {"ωB97M-V": 39.7, "PW6B95-D3(BJ)": 29.9, "PBE0-D3(BJ)": 22.1, "r²SCAN-D4": 12.0}}, "reacting_bonds": ["Ru–F 1.83 Å, order 0.83"], "charges_e": ["Ru +1.00"], "dipole_D": 2.36, "symmetry_number": 4}, "HBr": {"spin": "singlet", "reacting_bonds": ["H–Br 1.42 Å, order 0.99"], "dipole_D": 0.95, "symmetry_number": 1}, "RuOBrF3": {"spin": "singlet", "reacting_bonds": ["Ru–Br 2.34 Å, order 1.09"], "charges_e": ["Ru +0.88"], "dipole_D": 2.28, "symmetry_number": 1}, "HF": {"spin": "singlet", "reacting_bonds": ["H–F 0.93 Å, order 0.97"], "dipole_D": 1.9, "symmetry_number": 1}}, "reaction_enthalpy_at_298_K_kJ_mol": {"ωB97M-V": -52.8, "PW6B95-D3(BJ)": -62.8, "PBE0-D3(BJ)": -61.9, "r²SCAN-D4": -48.9, "CCSD(T)": -67.2, "range": "18.3 kJ/mol, 31% of their mean size", "signs": "agree"}, "of_which_zero_point_kJ_mol": 4.4, "reaction_entropy_at_298_K_J_mol_K": 8.0, "ωB97M-V_reaction_free_energy_at_1_bar_kJ_mol": {"100 °C": -55.8, "200 °C": -56.6, "300 °C": -57.5, "400 °C": -58.3}, "paths": [{"whole_spin": "singlet", "tries": 192, "path": "The lowest found. A lower one may exist.", "stages": [{"saddle_between": "the reactants' complex and the products' complex, by descents in DFT", "imaginary_mode_cm-1": "608i", "enthalpy_over_the_free_reactants_at_298_K_kJ_mol": {"ωB97M-V": 41.6, "PW6B95-D3(BJ)": 36.4, "PBE0-D3(BJ)": 33.6, "r²SCAN-D4": 20.9, "CCSD(T)": 30.8, "range": "20.7 kJ/mol, 63% of their mean size", "signs": "agree"}, "of_which_zero_point_kJ_mol": 0.3, "entropy_at_298_K_J_mol_K": -140.6, "parting": ["Ru–F 1.97 Å, order 0.59", "H–Br 1.51 Å, order 0.74"], "forming": ["Ru–Br 2.66 Å, order 0.61", "H–F 1.46 Å, order 0.16"], "charge_on_the_first_reactants_atoms_e": -0.16, "structure_Å": "Ru 0.00 0.00 0.00; F 1.05 -0.88 -1.25; F -1.39 -0.47 -1.31; F -0.04 -1.59 0.88; F -1.50 0.43 1.00; O 1.08 0.95 0.68; Br -0.40 2.05 -1.65; H -1.27 0.84 -1.93"}]}], "rates": {"°C": [100, 200, 300, 400], "log10_rate_constant_cm3_per_molecule_and_s": {"ωB97M-V": [-19.5, -18.1, -17.2, -16.5], "PW6B95-D3(BJ)": [-18.8, -17.5, -16.7, -16.1], "PBE0-D3(BJ)": [-18.4, -17.2, -16.4, -15.8], "r²SCAN-D4": [-16.6, -15.8, -15.3, -14.9], "CCSD(T)": [-18.0, -16.9, -16.2, -15.6], "range": [2.9, 2.3, 1.9, 1.6]}, "ωB97M-V_log10_chance_per_collision": [-9.9, -8.6, -7.7, -7.1], "ωB97M-V_limited_at_300_°C_by": "a saddle", "ωB97M-V_tunnelling_factor_at_the_highest_saddle": [1.3, 1.2, 1.1, 1.1]}, "doubts": ["Some of these results are doubtful; see the notes after them."], "notes_on_the_results": {"doubts": ["On the potential the singlet saddle's descent towards the reactants stops in a strained form, about 32 kJ/mol over them. The way between the two wasn't sought, so the barrier may be higher."]}, "run_times": ["search over shapes, conformers and spins, with the learned potential OrbMol-v2, 4 runs (2 to 6 atoms): 12 to 29 s each on 4 vCPUs (AMD EPYC).", "ωB97X-D3(BJ) relaxations and vibrations, and single points in four functionals, in PySCF, 2 runs (6 atoms): 2,976 to 3,253 s each on 16 vCPUs (AMD EPYC).", "ωB97X-D3(BJ) relaxations and vibrations, and single points in four functionals, in PySCF, 2 runs (2 atoms): 10 s each on 4 vCPUs (AMD EPYC).", "search for a reaction's path, with the learned potential OrbMol-v2, 2 runs (8 atoms): 160 to 231 s each on 16 vCPUs (AMD EPYC).", "ωB97X-D3(BJ) saddle search and vibrations, and single points in four functionals, in PySCF (8 atoms): 1,595 s on 8 vCPUs (AMD EPYC).", "CCSD(T) in a triple-zeta basis, and MP2 in that and a quadruple-zeta one, in PySCF, 2 runs (6 to 8 atoms): 637 to 2,718 s each on 16 vCPUs (AMD EPYC).", "CCSD(T) in a triple-zeta basis, and MP2 in that and a quadruple-zeta one, in PySCF (6 atoms): 455 s on 8 vCPUs (Intel Xeon).", "CCSD(T) in a triple-zeta basis, and MP2 in that and a quadruple-zeta one, in PySCF, 2 runs (2 atoms): 4 to 6 s each on 4 vCPUs (AMD EPYC)."]}